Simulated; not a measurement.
{"reaction": "ZrF4 + HBr → ZrBrF3 + HF", "what": "Protolysis in the gas: the Br of HBr takes the place of F on Zr, and that leaves with its H.", "about": "One reaction of two uncharged molecules in the gas. The first is a precursor for atomic layer or chemical vapour deposition, a fragment of one or the product of its earlier exchanges, and the other a co-reactant, etchant, by-product or radical that it may meet. Such reactions run where doses overlap, and are only analogues of those on a surface. The reaction was listed by rule, so the same pair may react faster in another way, and its molecules may never have been made. Each is taken as a monomer, though some, such as BH3 and many of Al's, dimerise. Formulas show which atoms are joined, and no multiple bonds.", "method": {"program": "PySCF 2.15.1, in Gaussian basis sets with density fitting. Elements beyond Kr have scalar-relativistic core potentials, and lighter ones no relativity.", "search": "The learned potential OrbMol-v2 searched each molecule's shapes, conformers and spins. It sought the path from random guesses with the bonds half made, and by drawing the free molecules together, and followed each saddle down on both sides. Isomers of one complex are taken to interconvert freely.", "structures": "The lowest few forms of each molecule and the lowest path's saddles were relaxed in ωB97X-D3(BJ), in def2-TZVP with def2-SVP on C and H. So were that path's intermediates, and the reactants' complex and the deepest one where the potential binds them by over 34 kJ/mol, in one whole spin. That functional also gave the harmonic vibrations (by finite differences), the dipoles, the Mayer bond orders and the Hirshfeld charges, whose free atoms are spherical, spin-restricted Hartree–Fock ones.", "energies": "Single points on those structures in def2-TZVPD, with no counterpoise correction. ωB97M-V is the main method, and each molecule has the spin that is lowest in it. Open shells are unrestricted, and so is a singlet saddle, pair's complex or molecule with a partly filled d shell, where ωB97X-D3(BJ) finds that lower. Those states were tested for stability only in that functional, from which the others start. The d⁰ molecules of Cr, Ru and Os were tested too, unless a doubt says otherwise, but are taken as open shells only where all four functionals prefer that by 8 kJ/mol or more, since exact exchange favours it. Other singlet molecules are restricted and untested. r²SCAN has no exact exchange, and usually puts barriers too low. Spin–orbit coupling is left out, but for the levels of free O, OH and halogen atoms, which are from separate first-order PBE0 runs in our DFT code.", "CCSD(T)": "On restricted Hartree–Fock orbitals with a frozen core, in def2-TZVPP, plus MP2's change on going to def2-QZVPP. It isn't extrapolated to a complete basis. Transition metals' outer s and p shells, and the d shells of Ga to Br and In to I, are correlated in these valence bases with no counterpoise correction, which overbinds their saddles and complexes (by up to 26 kJ/mol, or 39%, in a few tests in MP2).", "thermal_terms": "Ideal gases at 1 bar, of rigid rotors with unscaled harmonic vibrations, each in one conformer. The entropy of modes under about 100 cm⁻¹ is damped by Grimme's formula. All the methods share these terms.", "rates": "Transition-state theory from the free reactants over each saddle, with Eckart's tunnelling. That is in series with their meeting, as hard spheres 5 Å across, and with the products' parting, by detailed balance with such a meeting (or for a single product, with its falling apart at kT/h). They're forward rates, in the limit of high pressure, with any complex in a steady state. An error of 10 kJ/mol changes one eightfold at 300 °C. The shared entropies' error can be tenfold too, and isn't in the spread."}, "known_errors": ["Against measurements on small molecules, ωB97M-V missed three of our five marks. Its reaction enthalpies are off by 7 kJ/mol on average (8%) in 27 cases with no transition metal, which passed, and by 20 (24%) in 14 with one, which missed. Its 16 rates of abstraction are off threefold on average, which passed. Its 12 other rates are off twentyfold, and their changes between like cases by 106%, which missed. The worst are its only two of transition metals: Ti(NMe2)4 with NH3 is ten million times too slow, for no known reason, and Fe(CO)4 with H2, which changes spin, 20,000 times too fast. Its 20 activation energies are off by 7 kJ/mol (42%), which missed. In that order CCSD(T), which lacks that Ti case, is off by 6%, 16%, elevenfold, eightfold and 21%. Four more cases have no calculated rate. Nearly all the rates are of silanes and germanes, and none is of Mo, W, Ru, Rh or Ir, nor of an exchange between centres, a silylation, an addition to an oxo or a transfer of O.", "In 47 random cases with a rate, most of them small, a separate search from other random starts gave one over ten times higher in 1 (2%), by 300,000 times, and over ten times lower in 2.", "DFT refines only the potential's lowest saddle for a stage, unless that fails. "], "molecules": {"ZrF4": {"spin": "singlet", "reacting_bonds": ["Zr–F 1.90 Å, order 0.92"], "charges_e": ["Zr +1.06"], "dipole_D": 0.01, "symmetry_number": 12}, "HBr": {"spin": "singlet", "reacting_bonds": ["H–Br 1.42 Å, order 0.99"], "dipole_D": 0.95, "symmetry_number": 1}, "ZrBrF3": {"spin": "singlet", "reacting_bonds": ["Zr–Br 2.49 Å, order 1.02"], "charges_e": ["Zr +0.92"], "dipole_D": 0.09, "symmetry_number": 3}, "HF": {"spin": "singlet", "reacting_bonds": ["H–F 0.93 Å, order 0.97"], "dipole_D": 1.9, "symmetry_number": 1}}, "reaction_enthalpy_at_298_K_kJ_mol": {"ωB97M-V": 27.5, "PW6B95-D3(BJ)": 23.0, "PBE0-D3(BJ)": 20.1, "r²SCAN-D4": 26.8, "CCSD(T)": 21.3, "range": "7.4 kJ/mol, 31% of their mean size", "signs": "agree"}, "of_which_zero_point_kJ_mol": 5.5, "reaction_entropy_at_298_K_J_mol_K": 8.0, "ωB97M-V_reaction_free_energy_at_1_bar_kJ_mol": {"100 °C": 24.6, "200 °C": 24.0, "300 °C": 23.4, "400 °C": 22.8}, "paths": [{"whole_spin": "singlet", "tries": 192, "path": "The lowest found. A lower one may exist.", "stages": [{"saddle_between": "the reactants' complex and the products' complex, by descents in DFT", "imaginary_mode_cm-1": "507i", "enthalpy_over_the_free_reactants_at_298_K_kJ_mol": {"ωB97M-V": 16.6, "PW6B95-D3(BJ)": 18.1, "PBE0-D3(BJ)": 9.7, "r²SCAN-D4": 2.7, "CCSD(T)": 14.0, "range": "15.4 kJ/mol, 126% of their mean size", "signs": "agree"}, "of_which_zero_point_kJ_mol": 0.5, "entropy_at_298_K_J_mol_K": -130.3, "parting": ["Zr–F 2.09 Å, order 0.52", "H–Br 1.61 Å, order 0.59"], "forming": ["Zr–Br 2.81 Å, order 0.47", "H–F 1.25 Å, order 0.33"], "charge_on_the_first_reactants_atoms_e": -0.06, "structure_Å": "Zr 0.00 0.00 0.00; F 1.27 0.74 1.19; F -1.13 1.26 -1.23; F -0.59 -1.69 0.59; F 1.07 -0.48 -1.49; Br -2.14 1.25 1.33; H -1.86 1.52 -0.24"}], "lowest_complexes_found": [{"what": "the products' complex", "enthalpy_over_the_free_reactants_at_298_K_kJ_mol": {"ωB97M-V": -10.7, "PW6B95-D3(BJ)": -10.6, "PBE0-D3(BJ)": -13.2, "r²SCAN-D4": -13.1, "range": "2.6 kJ/mol, 22% of their mean size", "signs": "agree"}, "entropy_at_298_K_J_mol_K": -113.4, "parting": ["Zr–F 2.45 Å, order 0.20", "H–Br 2.42 Å, order 0.07"], "forming": ["Zr–Br 2.55 Å, order 0.86", "H–F 0.95 Å, order 0.88"], "charge_on_the_first_reactants_atoms_e": -0.03}]}], "rates": {"°C": [100, 200, 300, 400], "log10_rate_constant_cm3_per_molecule_and_s": {"ωB97M-V": [-15.6, -15.0, -14.5, -14.2], "PW6B95-D3(BJ)": [-15.9, -15.2, -14.7, -14.4], "PBE0-D3(BJ)": [-14.6, -14.2, -13.9, -13.7], "r²SCAN-D4": [-13.7, -13.4, -13.3, -13.1], "CCSD(T)": [-15.2, -14.7, -14.3, -14.0], "range": [2.2, 1.8, 1.4, 1.3]}, "ωB97M-V_log10_chance_per_collision": [-6.1, -5.5, -5.1, -4.8], "ωB97M-V_limited_at_300_°C_by": "a saddle", "ωB97M-V_tunnelling_factor_at_the_highest_saddle": [1.0, 1.0, 1.0, 1.0]}, "run_times": ["search over shapes, conformers and spins, with the learned potential OrbMol-v2, 4 runs (2 to 5 atoms): 12 to 21 s each on 4 vCPUs (AMD EPYC, Intel Xeon).", "ωB97X-D3(BJ) relaxations and vibrations, and single points in four functionals, in PySCF, 2 runs (5 atoms): 78 to 216 s each on 8 vCPUs (AMD EPYC).", "ωB97X-D3(BJ) relaxations and vibrations, and single points in four functionals, in PySCF, 2 runs (2 atoms): 10 s each on 4 vCPUs (AMD EPYC).", "search for a reaction's path, with the learned potential OrbMol-v2, 2 runs (7 atoms): 83 to 113 s each on 16 vCPUs (Intel Xeon).", "ωB97X-D3(BJ) saddle search and vibrations, and single points in four functionals, in PySCF (7 atoms): 863 s on 8 vCPUs (AMD EPYC).", "ωB97X-D3(BJ) relaxation of a complex, its vibrations, and single points in four functionals, in PySCF (7 atoms): 244 s on 8 vCPUs (AMD EPYC).", "CCSD(T) in a triple-zeta basis, and MP2 in that and a quadruple-zeta one, in PySCF (7 atoms): 571 s on 16 vCPUs (Intel Xeon).", "CCSD(T) in a triple-zeta basis, and MP2 in that and a quadruple-zeta one, in PySCF, 2 runs (5 atoms): 151 to 325 s each on 8 vCPUs (AMD EPYC).", "CCSD(T) in a triple-zeta basis, and MP2 in that and a quadruple-zeta one, in PySCF, 2 runs (2 atoms): 4 to 6 s each on 4 vCPUs (AMD EPYC)."]}